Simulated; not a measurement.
{"material": "P4₂/mnm IrO₂(110) on Amm2 BaTiO₃(100)", "family": "metals on semiconductors and insulators", "design": {"substrate": "BaTiO3 Amm2", "film": "IrO2", "fit": 1}, "method": "One abrupt interface between two stoichiometric slabs in vacuum, at 0 K, with the film strained to the substrate. Indices are on the axes of each space group's standard setting. Each crystal was relaxed beforehand in r²SCAN+rVV10 in VASP. The learned potential PET-MAD ranked its faces and endings, and with D3 chose the arrangement, and but for magnetic metals and some other magnets set the film's thinning and inner displacements and each slab's far face, which DFT holds as they are. r²SCAN+rVV10 in our DFT code (PAW, 480 eV, dipole correction) relaxed up to 6 Å on each side of the interface, and the same atoms of each slab alone, for up to three pairs of endings. The values are those of the pair with the highest work of separation less the cost of its two cuts, which is the potential's less what the bare slabs gain in DFT. Band edges are those of the unstrained bulk crystals in HSE06, plus any spin–orbit shift from r²SCAN in VASP, lined up by the atoms' potentials in each slab's middle, and followed to the interface along any field there.", "check_against_measurements": {"summary": "The barriers were compared with published measurements on 249 pairs, whatever face was measured and with a pair's two barriers related by its measured gap, and were 0.45 eV off for electrons and 0.53 for holes (root mean square), with the largest misses on wide gaps. Their differences between two substrates under one metal beat predicting none, though for electrons only narrowly without the gaps of over 5 eV, but those between two metals on one substrate didn't: they were 0.44 eV off against 0.38, though 70% of those measured at 0.2 eV or more had the right sign. The works were compared with those of 62 pairs, mostly from liquid drops on ceramics or glass and then raised by 28% (the median by which the solid metals' calculated surface energies exceed their liquids' measured surface tensions), and were 0.76 J/m² too high on average, most of all on nitrides, SiC and diamond, and their differences were worse than predicting none (1.04 against 0.54 J/m²). The dipole is unchecked. Where two metals' barriers were calculated to differ by 0.65 eV or more, the measured difference was typically a third of that, so a ranking of metals is the calculation's, and may not hold in real contacts. The 25 electron barriers that were calculated at 0.6 eV or less, with 1.5 eV or more for holes, were 0.5 eV too low on average. About a fifth of the library was added after this comparison: most of its magnets, ordered alloys and semimetals, every crystal of over 24 atoms, and those with Pr, Nd or a noble gas. Eleven electron barriers with those metals, seven of them Cr's, were then 0.77 eV off, or 0.43 without Cr on BN, which was 2.2 eV too low. Three more were stopped unfinished.", "properties": {"electron barrier": {"bar": "missed, with an error in a change of substrate of 0.63 eV, against a bar of 0.40 and 1.31 for predicting no change", "least_change_taken_as_resolved": "0.65 eV"}, "hole barrier": {"bar": "missed, with an error in a change of substrate of 0.80 eV, against a bar of 0.40 and 1.71 for predicting no change", "least_change_taken_as_resolved": "0.8 eV"}}, "failed": {"a barrier's change between two metals on one substrate": "an error of 0.44 eV, against a bar of 0.40 and 0.38 for predicting no change", "work of separation": "an error in a change of 1.04 J/m², against a bar of 0.45 and 0.54 for predicting no change"}}, "known_limit": "Against measurements of liquid metals on crystals with a gap, this method's works of separation did worse than predicting no change. They are those of ideal, clean faces, and can be many times the measured ones, above all on diamond, SiC and nitrides.", "warnings": ["Nothing tests how far the two crystals would react in time, or whether this interface could be grown. Other faces, endings or oxygen contents can give very different values."], "caution": "Some of these results are doubtful; see the notes after them.", "substrate": {"formula": "BaTiO3", "space_group": "Amm2", "lattice_lengths_A": [3.972, 5.668, 5.683], "face": "(100)", "cells_in_the_ending": 1, "outer_planes_before_relaxing": "TiO₂, BaO at 2.0 Å", "on_the_relaxed_bare_face": "each element's outermost atom lies at a depth of 0.0 Å for O, 0.1 Å for Ti and 1.9 Å for Ba", "hse06_gap_eV": 3.52, "r2scan_rvv10_gap_without_spin_orbit_coupling_eV": 2.44, "spin_orbit_coupling_included": true, "bare_ionisation_energy_eV": 7.51, "bare_electron_affinity_eV": 4.0}, "film": {"formula": "IrO2", "space_group": "P4_2/mnm", "lattice_lengths_A": [4.47, 4.47, 3.159], "face": "(110)", "cells_in_the_ending": 1, "outer_planes_before_relaxing": "O, Ir₂O₂ at 1.2 Å, O at 2.4 Å", "on_the_relaxed_bare_face": "each element's outermost atom lies at a depth of 0.0 Å for O and 1.2 Å for Ir", "note": "The lattice lengths are the unstrained crystal's, and the bare levels the strained film's.", "bare_work_function_eV": 6.04}, "fit": "4 cells of IrO₂(110) on 5 of BaTiO₃(100), with [1-1-2] along [031], in 80.5 Å² and 221 atoms; the film is strained by +0.5% and +0.3% in the plane and +0.0% along its normal", "values": {"electron_barrier_eV": 1.4, "hole_barrier_eV": 2.11, "work_of_separation_J_per_m2": 2.17, "shortest_distance_across_A": 1.91, "interface_dipole_eV": 0.65}, "standard_errors": {}, "definitions": {"electron_barrier_eV": "The substrate's conduction edge less the Fermi level.", "hole_barrier_eV": "The Fermi level less the substrate's valence edge.", "work_of_separation_J_per_m2": "The energy to part the interface into two relaxed slabs, with the film still strained.", "shortest_distance_across_A": "The shortest distance between an atom of the substrate and one of the film.", "interface_dipole_eV": "How far joining raises the film's levels against the substrate's, from where a common vacuum level puts them."}, "search": ["the learned potential PET-MAD, with D3's dispersion, relaxed 32 placings of 2 pairs of endings, and has a work of separation of 2.06 J/m² for this one", "BaTiO₃ ends, before relaxing and in one cell of its face, in TiO₂, BaO at 2.0 Å", "IrO₂ ends, before relaxing and in one cell of its face, in O, Ir₂O₂ at 1.2 Å, O at 2.4 Å"], "other_endings": ["in the same DFT with BaTiO₃ ending in BaO, TiO₂ at 2.0 Å, which ranks 1.35 J/m² behind: electron barrier 2.82 eV, hole barrier 0.69 eV, dipole +2.83 eV and work of separation 0.82 J/m², with a bare ionisation energy of 3.91 eV for BaTiO₃ and O–Ba nearest across (its joined cell's furthest atom, of O, moved 0.17 Å; less sure, for charge in r²SCAN's own bands)"], "bonding": "shortest distance across 1.91 Å (O–Ti, the film's atom first); contacts within 1.17 times their covalent radii and 0.7 Å of both atoms' shortest: O–Ti 6.2 per nm² at 1.91–2.51 Å, Ir–O 5.0 per nm² at 2.00–2.02 Å", "structure": {"cell_A": [[-8.016, 4.013, 0.0], [-4.035, -8.027, 0.0], [0.0, 0.0, 44.8]], "symbols": "Ba O Ti O O Ba O Ti O O Ba O Ti O O Ba O Ti O O Ba O Ti O O Ba O Ti O O Ba O Ti O O Ba O Ti O O Ba O Ti O O Ba O Ti O O Ba O Ti O O Ba O Ti O O Ba O Ti O O Ba O Ti O O Ba O Ti O O Ba O Ti O O Ba O Ti O O Ba O Ti O O Ba O Ti O O Ba O Ti O O Ba O Ti O O Ba O Ti O O Ba O Ti O O Ba O Ti O O Ba O Ti O O O Ir Ir O O O O Ir Ir O O O O Ir Ir O O O O Ir Ir O O O O Ir Ir O O O O Ir Ir O O O O Ir Ir O O O O Ir Ir O O O O Ir Ir O O O O Ir Ir O O O O Ir Ir O O O O Ir Ir O O O O Ir Ir O O O O Ir Ir O O O O Ir Ir O O O O Ir Ir O O O", "substrate_atoms": 125, "positions_from_the_learned_potential_A": [[-8.03, -4.02, 6.67], [-5.97, -1.95, 6.63], [-6.05, -2.04, 8.52], [-5.99, -3.95, 8.53], [-7.97, -1.97, 8.53], [-8.03, -4.01, 10.57], [-5.97, -1.95, 10.56], [-6.07, -2.05, 12.53], [-5.98, -3.93, 12.53], [-7.95, -1.96, 12.53], [-8.03, -4.01, 14.52], [-5.97, -1.95, 14.52], [-6.07, -2.05, 16.5], [-5.98, -3.93, 16.5], [-7.95, -1.96, 16.5], [-8.03, -4.01, 18.49], [-5.97, -1.95, 18.49], [-6.06, -2.1, 20.5], [-6.0, -3.97, 20.47], [-7.99, -1.96, 20.49], [-8.03, -3.92, 22.48], [-5.89, -1.94, 22.3], [-6.4, -2.68, 25.26], [-6.05, -4.28, 24.42], [-7.83, -1.96, 24.35], [-8.02, -0.0, 6.67], [-5.96, 2.06, 6.63], [-6.04, 1.97, 8.52], [-5.98, 0.07, 8.53], [-7.96, 2.05, 8.53], [-8.02, 0.0, 10.57], [-5.96, 2.06, 10.56], [-6.06, 1.97, 12.53], [-5.97, 0.08, 12.53], [-7.94, 2.06, 12.53], [-8.02, 0.01, 14.52], [-5.96, 2.06, 14.52], [-6.06, 1.97, 16.5], [-5.97, 0.08, 16.5], [-7.94, 2.06, 16.5], [-8.02, 0.01, 18.49], [-5.96, 2.06, 18.49], [-6.07, 1.96, 20.51], [-5.98, 0.12, 20.46], [-7.94, 2.08, 20.5], [-7.95, -0.04, 22.42], [-5.98, 2.05, 22.49], [-6.01, 1.99, 24.53], [-5.81, 0.47, 25.45], [-7.94, 1.98, 24.18], [-4.02, -4.02, 6.67], [-1.96, -1.95, 6.63], [-2.04, -2.04, 8.52], [-9.99, 0.07, 8.53], [-3.95, -1.97, 8.53], [-4.02, -4.01, 10.57], [-1.96, -1.95, 10.56], [-2.05, -2.05, 12.53], [-9.98, 0.08, 12.53], [-3.94, -1.96, 12.53], [-4.02, -4.01, 14.52], [-1.96, -1.95, 14.52], [-2.05, -2.05, 16.5], [-9.98, 0.08, 16.5], [-3.94, -1.96, 16.5], [-4.02, -4.01, 18.49], [-1.96, -1.95, 18.49], [-2.07, -2.04, 20.51], [-9.95, 0.04, 20.53], [-3.93, -1.99, 20.42], [-4.07, -3.97, 22.6], [-2.07, -1.93, 22.41], [-1.66, -1.86, 24.41], [-2.05, -3.71, 24.32], [-4.59, -2.32, 25.44], [-4.01, -0.0, 6.67], [-5.98, -5.96, 6.63], [-6.06, -6.05, 8.52], [-1.97, 0.07, 8.53], [-7.98, -5.98, 8.53], [-4.01, 0.0, 10.57], [-5.98, -5.96, 10.56], [-6.08, -6.06, 12.53], [-1.96, 0.08, 12.53], [-7.96, -5.97, 12.53], [-4.01, 0.01, 14.52], [-5.98, -5.97, 14.52], [-6.08, -6.06, 16.5], [-1.96, 0.08, 16.5], [-7.96, -5.97, 16.5], [-4.01, 0.01, 18.49], [-5.98, -5.97, 18.49], [-6.1, -6.07, 20.53], [-1.95, 0.07, 20.47], [-7.96, -5.99, 20.52], [-4.07, -0.08, 22.46], [-5.91, -6.02, 22.45], [-6.38, -6.16, 24.46], [-1.98, 0.0, 24.23], [-4.06, 2.02, 24.18], [-8.01, 4.01, 6.67], [-9.98, -1.95, 6.63], [-10.07, -2.04, 8.52], [-10.0, -3.95, 8.53], [-3.96, -5.98, 8.53], [-12.04, -4.01, 10.57], [-9.98, -1.95, 10.56], [-10.08, -2.05, 12.53], [-10.0, -3.93, 12.53], [-3.95, -5.97, 12.53], [-12.05, -4.01, 14.52], [-9.98, -1.95, 14.52], [-10.08, -2.05, 16.5], [-10.0, -3.93, 16.5], [-3.95, -5.97, 16.5], [-12.05, -4.01, 18.49], [-9.98, -1.95, 18.49], [-10.06, -2.0, 20.38], [-9.98, -3.88, 20.52], [-3.89, -5.94, 20.51], [-11.97, -3.91, 22.47], [-10.07, -1.99, 22.88], [-9.8, -1.45, 24.68], [-10.26, -4.57, 25.51], [-3.39, -5.82, 25.47], [-3.66, -5.67, 38.17], [-6.67, -6.67, 36.95], [-11.17, -3.16, 37.03], [-0.99, 0.23, 37.07], [-3.28, -0.53, 37.07], [-3.66, -5.67, 35.78], [-6.69, -6.68, 35.03], [-3.67, -5.67, 33.84], [-2.15, -0.16, 33.83], [-4.0, -0.78, 33.84], [-4.33, -7.56, 33.85], [-6.68, -6.68, 32.62], [-3.66, -5.68, 31.87], [-6.67, -6.68, 30.67], [-11.19, -3.17, 30.65], [-0.99, 0.23, 30.68], [-3.3, -0.54, 30.65], [-3.69, -5.67, 29.43], [-6.6, -6.66, 28.74], [-3.62, -5.68, 27.45], [-2.09, -0.13, 27.52], [-3.96, -0.73, 27.49], [-4.26, -7.57, 27.43], [-6.53, -6.58, 26.32], [-4.65, -2.66, 38.17], [-7.66, -3.66, 36.95], [-4.15, -4.16, 37.03], [-6.02, -4.79, 37.07], [-8.31, -5.55, 37.07], [-4.65, -2.66, 35.78], [-7.69, -3.67, 35.03], [-4.66, -2.66, 33.84], [-7.18, -5.17, 33.83], [-5.0, 2.23, 33.84], [-5.32, -4.55, 33.85], [-7.67, -3.67, 32.62], [-4.66, -2.67, 31.87], [-7.67, -3.67, 30.68], [-4.16, -4.17, 30.65], [-6.02, -4.79, 30.68], [-8.33, -5.56, 30.65], [-4.67, -2.67, 29.41], [-7.62, -3.64, 28.76], [-4.59, -2.61, 27.42], [-7.11, -5.14, 27.56], [-4.94, 2.25, 27.56], [-5.25, -4.51, 27.4], [-7.62, -3.65, 26.37], [-10.68, -4.66, 38.17], [-1.64, -1.65, 36.95], [-6.14, 1.86, 37.03], [-8.01, 1.23, 37.07], [-2.29, -3.54, 37.07], [-10.68, -4.67, 35.78], [-1.66, -1.67, 35.03], [-10.69, -4.67, 33.84], [-9.17, 0.85, 33.83], [-3.01, -3.79, 33.84], [-7.31, 1.47, 33.85], [-1.65, -1.66, 32.62], [-10.68, -4.67, 31.87], [-1.64, -1.66, 30.66], [-6.15, 1.84, 30.65], [-8.01, 1.23, 30.67], [-2.3, -3.55, 30.65], [-6.68, 3.34, 29.44], [-1.61, -1.64, 28.72], [-10.62, -4.66, 27.48], [-9.14, 0.84, 27.52], [-2.97, -3.77, 27.48], [-7.28, 1.48, 27.44], [-1.68, -1.68, 26.3], [-5.65, 0.35, 38.17], [-8.66, -0.65, 36.95], [-5.15, -1.15, 37.03], [-7.02, -1.78, 37.07], [-9.31, -2.54, 37.07], [-5.65, 0.35, 35.78], [-8.68, -0.66, 35.03], [-5.66, 0.35, 33.84], [-8.17, -2.16, 33.83], [-10.03, -2.78, 33.84], [-6.32, -1.54, 33.85], [-8.67, -0.66, 32.62], [-5.65, 0.34, 31.87], [-8.67, -0.65, 30.68], [-5.16, -1.16, 30.64], [-7.02, -1.78, 30.67], [-9.33, -2.54, 30.66], [-5.65, 0.33, 29.41], [-8.64, -0.63, 28.75], [-5.63, 0.38, 27.43], [-8.18, -2.15, 27.57], [-10.01, -2.78, 27.6], [-6.3, -1.54, 27.25], [-8.79, -0.73, 26.34]], "relaxed_positions_A": [[-8.03, -4.02, 6.67], [-5.97, -1.95, 6.63], [-6.05, -2.04, 8.52], [-5.99, -3.95, 8.53], [-7.97, -1.97, 8.53], [-8.03, -4.01, 10.57], [-5.97, -1.95, 10.56], [-6.07, -2.05, 12.53], [-5.98, -3.93, 12.53], [-7.95, -1.96, 12.53], [-8.03, -4.01, 14.52], [-5.97, -1.95, 14.52], [-6.07, -2.05, 16.5], [-5.98, -3.93, 16.5], [-7.95, -1.96, 16.5], [-8.03, -4.01, 18.49], [-5.97, -1.95, 18.49], [-6.05, -2.1, 20.51], [-6.0, -3.98, 20.47], [-8.0, -1.96, 20.49], [-8.04, -3.93, 22.47], [-5.9, -1.96, 22.32], [-6.38, -2.69, 25.17], [-6.03, -4.29, 24.38], [-7.86, -1.97, 24.34], [-8.02, -0.0, 6.67], [-5.96, 2.06, 6.63], [-6.04, 1.97, 8.52], [-5.98, 0.07, 8.53], [-7.96, 2.05, 8.53], [-8.02, 0.0, 10.57], [-5.96, 2.06, 10.56], [-6.06, 1.97, 12.53], [-5.97, 0.08, 12.53], [-7.94, 2.06, 12.53], [-8.02, 0.01, 14.52], [-5.96, 2.06, 14.52], [-6.06, 1.97, 16.5], [-5.97, 0.08, 16.5], [-7.94, 2.06, 16.5], [-8.02, 0.01, 18.49], [-5.96, 2.06, 18.49], [-6.07, 1.96, 20.5], [-5.98, 0.11, 20.47], [-7.94, 2.08, 20.5], [-7.95, -0.04, 22.42], [-5.99, 2.04, 22.49], [-6.01, 1.99, 24.53], [-5.82, 0.47, 25.45], [-7.95, 1.97, 24.19], [-4.02, -4.02, 6.67], [-1.96, -1.95, 6.63], [-2.04, -2.04, 8.52], [-9.99, 0.07, 8.53], [-3.95, -1.97, 8.53], [-4.02, -4.01, 10.57], [-1.96, -1.95, 10.56], [-2.05, -2.05, 12.53], [-9.98, 0.08, 12.53], [-3.94, -1.96, 12.53], [-4.02, -4.01, 14.52], [-1.96, -1.95, 14.52], [-2.05, -2.05, 16.5], [-9.98, 0.08, 16.5], [-3.94, -1.96, 16.5], [-4.02, -4.01, 18.49], [-1.96, -1.95, 18.49], [-2.07, -2.03, 20.5], [-9.96, 0.04, 20.53], [-3.93, -1.99, 20.43], [-4.06, -3.98, 22.57], [-2.06, -1.93, 22.42], [-1.66, -1.87, 24.41], [-2.07, -3.72, 24.33], [-4.6, -2.29, 25.41], [-4.01, -0.0, 6.67], [-5.98, -5.96, 6.63], [-6.06, -6.05, 8.52], [-1.97, 0.07, 8.53], [-7.98, -5.98, 8.53], [-4.01, 0.0, 10.57], [-5.98, -5.96, 10.56], [-6.08, -6.06, 12.53], [-1.96, 0.08, 12.53], [-7.96, -5.97, 12.53], [-4.01, 0.01, 14.52], [-5.98, -5.97, 14.52], [-6.08, -6.06, 16.5], [-1.96, 0.08, 16.5], [-7.96, -5.97, 16.5], [-4.01, 0.01, 18.49], [-5.98, -5.97, 18.49], [-6.1, -6.07, 20.51], [-1.96, 0.06, 20.47], [-7.96, -5.99, 20.52], [-4.07, -0.08, 22.46], [-5.92, -6.04, 22.45], [-6.37, -6.17, 24.44], [-1.99, -0.0, 24.24], [-4.06, 2.02, 24.19], [-8.01, 4.01, 6.67], [-9.98, -1.95, 6.63], [-10.07, -2.04, 8.52], [-10.0, -3.95, 8.53], [-3.96, -5.98, 8.53], [-12.04, -4.01, 10.57], [-9.98, -1.95, 10.56], [-10.08, -2.05, 12.53], [-10.0, -3.93, 12.53], [-3.95, -5.97, 12.53], [-12.05, -4.01, 14.52], [-9.98, -1.95, 14.52], [-10.08, -2.05, 16.5], [-10.0, -3.93, 16.5], [-3.95, -5.97, 16.5], [-12.05, -4.01, 18.49], [-9.98, -1.95, 18.49], [-10.06, -2.0, 20.37], [-9.99, -3.88, 20.52], [-3.9, -5.94, 20.51], [-11.98, -3.91, 22.46], [-10.1, -1.99, 22.89], [-9.8, -1.46, 24.68], [-10.26, -4.55, 25.5], [-3.41, -5.81, 25.46], [-3.64, -5.64, 38.16], [-6.66, -6.64, 36.93], [-11.16, -3.13, 37.02], [-0.98, 0.26, 37.05], [-3.27, -0.5, 37.06], [-3.65, -5.64, 35.77], [-6.68, -6.66, 35.01], [-3.65, -5.65, 33.82], [-2.13, -0.13, 33.82], [-3.99, -0.75, 33.82], [-4.31, -7.54, 33.83], [-6.67, -6.65, 32.6], [-3.65, -5.65, 31.86], [-6.65, -6.65, 30.66], [-11.17, -3.14, 30.64], [-0.97, 0.25, 30.67], [-3.28, -0.51, 30.65], [-3.66, -5.64, 29.43], [-6.6, -6.65, 28.73], [-3.6, -5.65, 27.44], [-2.08, -0.11, 27.52], [-3.95, -0.69, 27.48], [-4.25, -7.55, 27.45], [-6.52, -6.57, 26.32], [-4.64, -2.63, 38.16], [-7.65, -3.63, 36.93], [-4.14, -4.14, 37.02], [-6.01, -4.76, 37.05], [-8.3, -5.52, 37.06], [-4.64, -2.63, 35.77], [-7.68, -3.65, 35.01], [-4.65, -2.64, 33.82], [-7.16, -5.15, 33.82], [-4.99, 2.26, 33.82], [-5.31, -4.53, 33.83], [-7.66, -3.64, 32.6], [-4.65, -2.64, 31.86], [-7.65, -3.64, 30.67], [-4.15, -4.14, 30.64], [-6.0, -4.76, 30.67], [-8.31, -5.53, 30.65], [-4.63, -2.64, 29.42], [-7.61, -3.62, 28.76], [-4.59, -2.59, 27.41], [-7.09, -5.12, 27.56], [-4.92, 2.28, 27.54], [-5.24, -4.5, 27.43], [-7.55, -3.6, 26.37], [-10.67, -4.64, 38.16], [-1.63, -1.63, 36.93], [-6.13, 1.88, 37.02], [-8.0, 1.26, 37.05], [-2.27, -3.51, 37.06], [-10.67, -4.64, 35.77], [-1.65, -1.64, 35.01], [-10.67, -4.64, 33.82], [-9.15, 0.87, 33.82], [-3.0, -3.76, 33.82], [-7.3, 1.49, 33.83], [-1.64, -1.64, 32.6], [-10.67, -4.65, 31.86], [-1.63, -1.63, 30.65], [-6.13, 1.87, 30.64], [-7.99, 1.26, 30.66], [-2.29, -3.52, 30.65], [-6.66, 3.37, 29.44], [-1.61, -1.62, 28.71], [-10.6, -4.63, 27.47], [-9.14, 0.87, 27.52], [-2.96, -3.75, 27.46], [-7.27, 1.51, 27.46], [-1.66, -1.65, 26.31], [-5.64, 0.38, 38.16], [-8.65, -0.62, 36.93], [-5.14, -1.13, 37.02], [-7.0, -1.75, 37.05], [-9.29, -2.51, 37.06], [-5.64, 0.38, 35.77], [-8.67, -0.64, 35.01], [-5.64, 0.37, 33.82], [-8.16, -2.14, 33.82], [-10.02, -2.76, 33.82], [-6.3, -1.52, 33.83], [-8.66, -0.63, 32.6], [-5.64, 0.37, 31.86], [-8.65, -0.63, 30.67], [-5.14, -1.14, 30.64], [-7.0, -1.75, 30.66], [-9.31, -2.52, 30.66], [-5.62, 0.37, 29.42], [-8.64, -0.61, 28.74], [-5.62, 0.41, 27.43], [-8.15, -2.12, 27.57], [-9.98, -2.76, 27.57], [-6.28, -1.49, 27.37], [-8.76, -0.69, 26.34]], "largest_force_eV_per_A": 0.047}, "notes_on_the_results": {"warnings": ["The joined cell has rearranged, moving an atom of O in BaTiO₃ by 1.2 Å, and another search could end elsewhere.", "The crystals have begun to react or mix, and the values include that. These atoms have lost at least half of their shortest bonds to their own crystal, and are bonded to the other: 4 O of BaTiO₃ (from Ti to Ir)."]}, "run_times": ["structure search with the learned potential PET-MAD and D3 (221 atoms): 752 s on 16 vCPUs (AMD EPYC).", "r²SCAN+rVV10 potentials and edges of a bulk crystal in our DFT code (5 atoms): 17 s on 16 vCPUs (Intel Xeon).", "HSE06 band edges of a bulk crystal in our DFT code (5 atoms): 19 s on 16 vCPUs (Intel Xeon).", "r²SCAN+rVV10 relaxation of a slab in our DFT code, 5 runs (96 to 221 atoms): 45 to 1,169 s each on 16 vCPUs (AMD EPYC).", "r²SCAN+rVV10 single point of a slab in our DFT code, 2 runs (221 atoms): 300 to 449 s each on 60 vCPUs (Intel Xeon).", "r²SCAN+rVV10 single point of a slab in our DFT code, 3 runs (96 to 125 atoms): 87 to 177 s each on 16 vCPUs (AMD EPYC, Intel Xeon)."]}